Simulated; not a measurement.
{"property": "cleavage with guests", "host": "RuAl", "host_structure": "B2", "plane": "(1 1 0)", "guest": "W on Ru sites", "coverage": "1.99 per nm², which is 1 in 4 of the plane's own cells", "series": ["The cleavage of B2 RuAl on (1 1 0), with guests on Ru sites, 1 in 4 cells", "The cleavage of B2 RuAl on (1 1 0), with W on Ru sites"], "definition": "The guests lie in an ordered sheet at the cut. The work of separation is the energy to part the crystal at a cut, per unit area, and so is the sum of the two new faces' energies. The rigid one moves the two sides apart with no atom relaxed, and the traction is its slope with the opening. The relaxed work's change for each guest is the guest's energy on the new face less that in the crystal, which is the segregation energy in Rice and Wang's theory of embrittlement. A negative one weakens the crystal. The number of guests is fixed, as in a fast fracture, and every cell is neutral. The relaxed work takes them from their lowest form in the crystal to their lowest on a face, and the rigid one parts the crystal as it has relaxed around them. The rigid values are those of one cut. The cut one layer further along, or one that leaves the guests on the other half, can be weaker. Other defects of the same atoms in the crystal, such as an interstitial guest beside a vacancy, weren't searched, and may be lower. The z axis is the plane's normal, so a slab's upper face is (1 1 0).", "method": "r²SCAN in VASP 6.6.1 (a patched build), on 56 sites that are 14.8 Å thick, in a cell of 7.30 × 7.30 Å at 71°, with about 12.5 Å of vacuum once they're apart. The learned potential PET-MAD ranked the plane's cuts, of which r²SCAN's lowest was taken, and searched the clean faces for a reconstruction in this cell. It then relaxed the guest from the faces' outermost Ru sites, and from each sort of Ru site in the crystal, in 22 relaxations. r²SCAN relaxed the lowest forms, and every value and structure here is DFT's. In the crystal the plane's lattice and the cell's lean were held, and its height relaxed on the coarser mesh, so the traction at no opening isn't quite zero. Moments were tried with the guest in the crystal. In the guest's relaxations, the host's own atoms were given moments only on a face whose clean form has some. Proposed forms in which a layer peels off were left out, since in a metastable crystal they begin another phase. So were clean faces on which the search's heat or hard shakes had put an atom on another element's site, or sunk one metal below another, which takes diffusion. The slab's middle, with 8 of its atoms, was held as in the crystal. The rest was relaxed on 12 k-points, and the energy is on 32 k-points, with Methfessel–Paxton smearing of 0.2 eV and, where its faces differ, a dipole correction. A relaxation had that only if the slab has a gap and its two vacuum levels differ by over 1 eV. The closed cell has the same points in the plane, and its cut was opened by lengthening its third vector, with fewer points along that as it opens, which can move the curve's tail by up to 3% of the work. All values are from plane waves to 600 eV and the PAW datasets Ru_sv_GW, Al and W_sv_GW. Stresses were corrected for the basis's Pulay stress. Moments, parallel on each face, were tried on any d elements among the atoms that lose bonds. A magnetic state is given if it's over 4 meV lower, so where moments are just setting in, a traction can be too high by a few per cent of the peak. PBEsol, RPBE and r²SCAN+rVV10 repeated the key energies, and the traction at r²SCAN's peak, as single points on its structures, strained to their own lattices, but for r²SCAN+rVV10, which is on r²SCAN's. The other functionals had the starting moments of r²SCAN's magnetic states, and tried no others. Bader's charges are from critic2. Neighbours are listed out to 3.15 Å, or to 1.22 times the nearest one's distance if that is more, and gaps are those on the k-mesh. There is no spin–orbit coupling, zero-point motion or temperature.", "known_errors": "Values of this sort haven't been checked against measurements. In a few tests, a finer k-mesh, a thicker slab or single points in a second code, our DFT code, moved a guest's change in the relaxed work by about 0.01 eV, or under 1% of its cell's work. A harder search of 9 random cases moved none by over 0.01 eV. Those forms are included, but a face, or a guest on a site, may have a lower one too. The changes in the rigid work and the traction depend far more on the guest's form, and on how it lies to the cut: with N in AlN, two equally low forms give the first as 0.0 and −1.0 eV. ", "doubts": ["Some of these results are doubtful; see the notes after them."], "change_in_the_relaxed_work_eV_per_guest": {"r2SCAN": -0.3, "PBEsol": -0.45, "RPBE": -0.32, "r2SCAN+rVV10": -0.31}, "agreement_on_that_change": "The methods agree on the sign. They span 0.15 eV, or 43% of their mean size.", "change_in_the_relaxed_work_percent": {"r2SCAN": -2.0, "PBEsol": -2.9, "RPBE": -2.4, "r2SCAN+rVV10": -1.8}, "change_in_the_rigid_work_eV_per_guest": {"r2SCAN": 0.45, "PBEsol": 0.4, "RPBE": 0.43, "r2SCAN+rVV10": 0.45}, "change_in_the_peak_traction_percent": {"r2SCAN": 0.9, "PBEsol": 0.9, "RPBE": 1.4, "r2SCAN+rVV10": 0.9}, "agreement_on_the_traction's_change": "Every method is within 1.5 percentage points of zero.", "relaxed_work_of_separation_J_per_m2": {"with_guests": {"r2SCAN": 4.77, "PBEsol": 4.92, "RPBE": 4.02, "r2SCAN+rVV10": 5.34}, "clean": {"r2SCAN": 4.87, "PBEsol": 5.06, "RPBE": 4.12, "r2SCAN+rVV10": 5.44}}, "peak_traction_GPa": {"with_guests": {"r2SCAN": 35.7, "PBEsol": 35.2, "RPBE": 30.5, "r2SCAN+rVV10": 37.0}, "clean": {"r2SCAN": 35.3, "PBEsol": 34.9, "RPBE": 30.1, "r2SCAN+rVV10": 36.6}}, "cut": {"bonds_broken_in_the_cell": "16 Ru–Al of 2.58 Å, 8 Ru–Ru of 2.98 Å, 8 Al–Al of 2.98 Å", "outermost_atoms": "4 Ru + 4 Al on both faces", "gap_between_its_atomic_planes_ang": 2.11}, "perfect_crystal_r2SCAN": {"space_group": "Pm-3m (221)", "conventional_cell_to_which_the_indices_refer": {"a_ang": 2.981}, "atoms": [{"element": "Ru", "neighbours_ang": "8 Al at 2.582, 6 Ru at 2.981", "bader_charge_e": -2.05}, {"element": "Al", "neighbours_ang": "8 Ru at 2.582, 6 Al at 2.981", "bader_charge_e": 2.05}]}, "guest_in_the_crystal_r2SCAN": {"distance_from_the_cut's_middle_ang": 1.07, "neighbours_ang": "1 Ru at 2.599, 1 Ru at 2.633, 2 Al at 2.704, 2 Ru at 2.758, 4 Al at 2.772, 2 Al at 2.834, 2 Ru at 3.057", "bader_charge_e": -0.11, "expansion_along_the_normal_ang": 0.07, "starts_on_the_coarser_mesh": [{"start": "one of the search's", "energy_eV": 0.03, "distance_from_the_cut's_middle_ang": 1.06, "neighbours_ang": "2 Ru at 2.752, 8 Al at 2.770, 2 Ru at 2.807, 2 Ru at 2.829"}, {"start": "one of the search's", "ended": "as the one given"}], "structure": {"cell_ang": [[5.962, -4.216, 0.0], [5.962, 4.216, 0.0], [0.0, -2.108, 14.82]], "atoms_ang": ["Ru 0.014 2.046 0.994", "Al -1.547 0.029 1.213", "Ru 0.014 4.222 3.152", "Al -1.463 2.099 3.162", "Ru 0.014 6.315 5.281", "Al -1.452 4.211 5.310", "Ru 0.014 8.424 7.417", "Al -1.468 6.320 7.391", "Ru 0.014 10.551 9.549", "Al -1.465 8.425 9.535", "Ru 0.014 12.790 11.832", "Al -1.476 10.526 11.638", "Al -1.637 12.399 13.767", "Ru 3.004 2.108 1.070", "Al 1.575 0.029 1.213", "Ru 2.965 4.209 3.232", "Al 1.491 2.099 3.162", "Ru 2.998 6.317 5.287", "Al 1.480 4.211 5.310", "Ru 3.001 8.425 7.411", "Al 1.496 6.320 7.391", "Ru 2.962 10.535 9.467", "Al 1.493 8.425 9.535", "Ru 2.983 12.649 11.633", "Al 1.504 10.526 11.638", "Ru 2.768 14.697 13.760", "Al 1.665 12.399 13.767", "Ru 5.976 2.236 0.886", "Al 4.486 -0.014 1.064", "Ru 5.976 4.205 3.204", "Al 4.499 2.108 3.158", "Ru 5.976 6.317 5.279", "Al 4.493 4.208 5.311", "Ru 5.976 8.422 7.424", "Al 4.509 6.315 7.389", "Ru 5.976 10.530 9.498", "Al 4.498 8.436 9.545", "Ru 5.976 12.588 11.700", "Al 4.408 10.577 11.483", "Ru 5.976 14.736 13.760", "Al 4.456 12.717 13.758", "Ru 8.948 2.108 1.070", "Al 7.466 -0.014 1.064", "Ru 8.987 4.209 3.232", "Al 7.453 2.108 3.158", "Ru 8.954 6.317 5.287", "Al 7.459 4.208 5.311", "Ru 8.951 8.425 7.411", "Al 7.443 6.315 7.389", "Ru 8.990 10.535 9.467", "Al 7.454 8.436 9.545", "Ru 8.969 12.649 11.633", "Al 7.544 10.577 11.483", "Ru 9.184 14.697 13.760", "Al 7.496 12.717 13.758", "W 0.014 14.541 13.752"]}}, "guest_on_a_face_r2SCAN": {"face": "upper", "height_over_the_host's_outermost_atom_ang": -0.39, "neighbours_ang": "2 Ru at 2.471, 2 Al at 2.629, 2 Ru at 2.779, 4 Al at 2.814", "bader_charge_e": 0.0, "moment_muB": -0.01, "work_function_eV": {"upper_face": 4.68, "lower_face": 4.79}, "moment_muB_per_cell": 1.62, "starts_on_the_coarser_mesh": [{"start": "one of the search's", "ended": "as the one given"}], "structure": {"cell_ang": [[5.962, -4.216, 0.0], [5.962, 4.216, 0.0], [0.0, 0.0, 25.1]], "atoms_ang": ["Ru 0.001 2.107 6.241", "Al -1.490 0.003 6.279", "Ru 0.001 4.216 8.357", "Al -1.490 2.107 8.343", "Ru 0.001 6.323 10.454", "Al -1.489 4.216 10.464", "Ru 0.001 8.430 12.574", "Al -1.490 6.323 12.574", "Ru 0.001 10.538 14.751", "Al -1.478 8.419 14.717", "Ru 0.001 12.863 17.037", "Al -1.455 10.538 16.843", "Al -1.598 12.471 19.019", "Ru 2.989 2.107 6.245", "Al 1.491 0.003 6.279", "Ru 2.982 4.215 8.359", "Al 1.491 2.107 8.343", "Ru 2.983 6.323 10.451", "Al 1.491 4.216 10.464", "Ru 2.982 8.430 12.574", "Al 1.491 6.323 12.574", "Ru 2.918 10.538 14.641", "Al 1.479 8.419 14.717", "Ru 2.982 12.646 16.834", "Al 1.456 10.538 16.843", "Ru 2.763 14.754 18.930", "Al 1.600 12.471 19.019", "Ru 5.963 2.107 6.250", "Al 4.472 -0.005 6.279", "Ru 5.963 4.214 8.357", "Al 4.474 2.107 8.351", "Ru 5.963 6.323 10.447", "Al 4.472 4.213 10.464", "Ru 5.963 8.430 12.574", "Al 4.472 6.323 12.574", "Ru 5.963 10.538 14.705", "Al 4.484 8.442 14.717", "Ru 5.963 12.429 17.037", "Al 4.284 10.538 16.606", "Ru 5.963 14.754 18.935", "Al 4.363 12.821 19.019", "Ru 8.936 2.107 6.245", "Al 7.453 -0.005 6.279", "Ru 8.943 4.215 8.359", "Al 7.451 2.107 8.351", "Ru 8.942 6.323 10.451", "Al 7.453 4.213 10.464", "Ru 8.943 8.430 12.574", "Al 7.453 6.323 12.574", "Ru 9.007 10.538 14.641", "Al 7.441 8.442 14.717", "Ru 8.943 12.646 16.834", "Al 7.641 10.538 16.606", "Ru 9.162 14.754 18.930", "Al 7.562 12.821 19.019", "W 0.001 14.754 18.629"]}}, "clean_slab_r2SCAN": {"work_function_eV": 4.8, "moment_muB_per_cell": 2.61, "largest_move_from_the_crystal's_sites_ang": 0.04}, "rigid_opening_with_guests_r2SCAN": {"columns": ["opening_ang", "energy_J_per_m2", "traction_GPa", "largest_moment_muB"], "rows": ["0 | 0.0 | 0.07 | –", "0.25 | 0.396 | 27.5 | –", "0.45 | 1.034 | 34.9 | –", "0.54 | 1.352 | 35.7 | –", "0.65 | 1.736 | 34.7 | 0.37", "0.9 | 2.55 | 30.0 | 0.52", "1.4 | 3.728 | 17.6 | 0.59", "2.2 | 4.609 | 6.23 | 0.57", "apart | 5.019 | – | 0.59"]}, "rigid_opening_clean_r2SCAN": {"columns": ["opening_ang", "energy_J_per_m2", "traction_GPa", "largest_moment_muB"], "rows": ["0 | 0.0 | 0.04 | –", "0.25 | 0.389 | 27.1 | –", "0.45 | 1.019 | 34.6 | –", "0.53 | 1.299 | 35.3 | –", "0.65 | 1.712 | 34.2 | 0.27", "0.9 | 2.511 | 29.4 | 0.34", "1.4 | 3.653 | 16.9 | 0.35", "2.2 | 4.492 | 5.88 | 0.33", "apart | 4.876 | – | 0.32"]}, "notes_on_the_results": {"doubts": ["From either of two starts, a single point for PBEsol's value kept under half the moments of the state that it repeats, so it may be another magnetic state's.", "From either of two starts, a single point for RPBE's value kept under half the moments of the state that it repeats, so it may be another magnetic state's.", "r²SCAN gave the host's atoms at the faces moments of up to 0.59 μB, though the crystal isn't a magnet. It tends to overstate metals' magnetism."]}, "run_times": ["r²SCAN relaxation of the crystal, in VASP (2 atoms): 242 s on 16 vCPUs (AMD EPYC).", "a search of cuts and their faces on the learned potential PET-MAD (14 atoms): 96 s on 16 vCPUs (AMD EPYC).", "r²SCAN relaxation of a slab, in VASP, 2 runs (14 atoms): 678 to 755 s each on 16 vCPUs (AMD EPYC, Intel Xeon).", "r²SCAN relaxation of a slab, from a shake, in VASP (14 atoms): 1,520 s on 16 vCPUs (AMD EPYC).", "a search of faces in a wider cell on the learned potential PET-MAD (56 atoms): 302 s on 16 vCPUs (AMD EPYC).", "r²SCAN relaxation of a slab, in VASP, 3 runs (56 atoms): 4,438 to 7,722 s each on 32 vCPUs (AMD EPYC, Intel Xeon).", "r²SCAN relaxation of a slab, from a shake, in VASP (56 atoms): 13,866 s on 32 vCPUs (AMD EPYC).", "a search of a guest's sites on the learned potential PET-MAD (56 atoms): 105 s on 16 vCPUs (Intel Xeon).", "r²SCAN single point of the closed cell, in VASP, 3 runs (56 atoms): 1,090 to 2,026 s each on 32 vCPUs (AMD EPYC).", "r²SCAN single point of a slab, in VASP, 6 runs (56 atoms): 4,129 to 11,240 s each on 32 vCPUs (AMD EPYC, Intel Xeon).", "r²SCAN single point of a partly opened cut, in VASP, 14 runs (56 atoms): 1,794 to 13,822 s each on 32 vCPUs (AMD EPYC, Intel Xeon).", "PBEsol relaxation of the crystal, in VASP (2 atoms): 28 s on 16 vCPUs (AMD EPYC).", "PBEsol single point of the closed cell, in VASP, 2 runs (56 atoms): 920 to 1,426 s each on 32 vCPUs (AMD EPYC, Intel Xeon).", "PBEsol single point of a slab, in VASP, 8 runs (56 atoms): 2,849 to 7,698 s each on 32 vCPUs (AMD EPYC, Intel Xeon).", "PBEsol single point of a partly opened cut, in VASP, 2 runs (56 atoms): 1,486 to 1,504 s each on 32 vCPUs (AMD EPYC).", "RPBE relaxation of the crystal, in VASP (2 atoms): 31 s on 16 vCPUs (AMD EPYC).", "RPBE single point of the closed cell, in VASP, 2 runs (56 atoms): 760 to 1,152 s each on 32 vCPUs (AMD EPYC, Intel Xeon).", "RPBE single point of a slab, in VASP, 8 runs (56 atoms): 3,932 to 9,483 s each on 32 vCPUs (AMD EPYC, Intel Xeon).", "RPBE single point of a partly opened cut, in VASP, 2 runs (56 atoms): 1,496 to 1,679 s each on 32 vCPUs (AMD EPYC).", "r²SCAN+rVV10 single point of the closed cell, in VASP, 2 runs (56 atoms): 1,560 to 1,974 s each on 32 vCPUs (AMD EPYC, Intel Xeon).", "r²SCAN+rVV10 single point of a slab, in VASP, 6 runs (56 atoms): 3,779 to 9,419 s each on 32 vCPUs (AMD EPYC, Intel Xeon).", "r²SCAN+rVV10 single point of a partly opened cut, in VASP, 2 runs (56 atoms): 1,692 to 2,377 s each on 32 vCPUs (Intel Xeon).", "r²SCAN relaxation of the crystal with its guest, in VASP, 2 runs (56 atoms): 2,851 to 5,180 s each on 32 vCPUs (AMD EPYC).", "r²SCAN trial of moments, in VASP, 2 runs (56 atoms): 2,453 to 2,620 s each on 32 vCPUs (AMD EPYC)."]}